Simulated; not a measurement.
{"material": "amorphous Si₅₅Al₃₇Ti₈ oxide", "family": "silicate, aluminate and oxynitride glasses", "design": {"Al": 37, "Mg": 0, "Sr": 0, "La": 0, "Y": 0, "Sc": 0, "Ta": 0, "Ti": 8, "nitrogen": 0}, "nominal_atomic_percent": {"Si": 19.54, "Al": 13.14, "Ti": 2.84, "O": 64.48}, "method": "One small cell of this glass, which a learned potential quenched from the melt. r²SCAN in the DFT code relaxed the atoms without spin, in a cell whose volume the potential had set, and HSE06 was run on the result. A gap lies between a cell's highest filled and lowest empty levels at Γ, so tail and defect states count. The formation energy is from the elements' crystals and O₂ and N₂ molecules, with no correction. The quench is many orders of magnitude faster than any real melt's, and the glass has no hydrogen or pores, so a deposited film may be denser or lighter. This composition may crystallise or unmix when it is really melted.", "check_against_measurements": "None of these values has been checked against measurements.", "atoms_in_the_cell": {"Al": 10, "O": 51, "Si": 16, "Ti": 2}, "shows_crystalline_order": false, "formation_energy_ev_per_atom": -2.986, "r2scan_gap_ev": 3.081, "hse06_gap_ev": 4.508, "relaxation": {"converged": true, "steps": 8, "energy_change_ev": -0.082, "largest_force_left_ev_per_angstrom": 0.047}, "structure_from_the_learned_potential": {"cubic_cell_side_angstrom": 10.342, "positions_angstrom": {"Al": [[6.455, 0.122, 10.024], [9.873, 1.446, 3.718], [2.515, 6.375, 3.092], [1.596, 5.781, 6.164], [6.729, 9.169, 2.198], [6.089, 7.808, 9.63], [10.297, 4.766, 3.681], [9.177, 2.145, 8.588], [4.317, 7.68, 6.678], [10.176, 3.307, 6.204]], "O": [[6.561, 3.954, 6.464], [6.766, 9.197, 8.643], [1.056, 9.721, 8.328], [0.257, 6.743, 6.686], [2.769, 9.983, 3.812], [0.963, 9.946, 5.728], [1.541, 7.815, 2.884], [6.686, 7.331, 3.234], [8.896, 3.537, 7.515], [5.176, 1.23, 9.954], [5.82, 8.886, 0.661], [3.305, 3.049, 0.341], [2.858, 1.322, 5.827], [8.56, 7.475, 5.078], [7.604, 0.111, 1.014], [10.287, 1.583, 7.257], [9.736, 2.71, 10.084], [2.906, 6.564, 7.188], [6.331, 10.136, 3.585], [6.143, 2.239, 4.572], [0.014, 4.016, 2.093], [1.538, 5.528, 4.369], [5.574, 7.026, 5.73], [4.086, 6.849, 3.64], [6.883, 4.252, 8.995], [9.25, 6.086, 3.033], [8.499, 0.953, 4.625], [6.669, 0.198, 6.269], [1.444, 4.034, 6.699], [3.758, 2.592, 8.193], [2.872, 5.238, 1.839], [7.781, 1.048, 8.634], [0.375, 10.331, 2.94], [9.031, 9.596, 7.138], [4.704, 7.492, 8.51], [0.072, 9.77, 0.158], [9.46, 4.882, 5.38], [2.288, 9.639, 1.172], [2.613, 0.688, 9.586], [7.875, 4.046, 1.045], [0.158, 2.849, 4.524], [8.054, 6.022, 7.276], [3.244, 5.508, 9.616], [8.534, 8.665, 2.486], [3.534, 9.117, 6.215], [6.983, 6.476, 10.249], [4.157, 3.783, 5.53], [2.327, 8.07, 9.543], [9.215, 1.775, 2.074], [5.997, 4.955, 4.102], [5.291, 4.671, 0.762]], "Si": [[8.379, 7.317, 3.459], [5.537, 6.533, 4.19], [1.788, 9.377, 2.663], [6.9, 0.78, 4.716], [0.195, 10.25, 7.127], [6.779, 4.889, 0.163], [9.301, 3.222, 1.208], [5.735, 3.704, 5.111], [7.578, 10.147, 7.542], [3.724, 1.834, 9.669], [2.58, 10.111, 5.413], [1.724, 9.651, 9.894], [9.161, 6.363, 6.112], [7.552, 4.507, 7.572], [3.659, 4.611, 0.611], [3.153, 6.903, 8.856]], "Ti": [[3.018, 2.907, 6.612], [9.371, 10.195, 1.496]]}}, "structure_relaxed_by_dft": {"cubic_cell_side_angstrom": 10.342, "positions_angstrom": {"Al": [[6.457, 0.142, 10.006], [9.89, 1.423, 3.73], [2.52, 6.375, 3.079], [1.578, 5.787, 6.157], [6.717, 9.184, 2.179], [6.094, 7.811, 9.624], [10.286, 4.789, 3.669], [9.163, 2.147, 8.598], [4.333, 7.677, 6.666], [10.192, 3.314, 6.202]], "O": [[6.579, 3.94, 6.476], [6.766, 9.197, 8.627], [1.017, 9.662, 8.357], [0.247, 6.761, 6.688], [2.769, 9.998, 3.824], [0.973, 9.946, 5.751], [1.565, 7.827, 2.872], [6.665, 7.308, 3.234], [8.917, 3.534, 7.502], [5.172, 1.247, 9.927], [5.813, 8.906, 0.637], [3.286, 3.044, 0.336], [2.853, 1.317, 5.868], [8.547, 7.46, 5.067], [7.598, 0.13, 0.992], [10.298, 1.561, 7.298], [9.693, 2.71, 10.102], [2.898, 6.582, 7.177], [6.289, 10.123, 3.574], [6.172, 2.229, 4.573], [0.029, 4.016, 2.095], [1.525, 5.548, 4.357], [5.608, 7.007, 5.752], [4.072, 6.821, 3.712], [6.939, 4.229, 9.012], [9.229, 6.092, 3.005], [8.499, 0.9, 4.596], [6.656, 0.171, 6.246], [1.451, 4.044, 6.695], [3.747, 2.633, 8.191], [2.878, 5.252, 1.812], [7.765, 1.047, 8.612], [0.37, 10.313, 2.935], [9.028, 9.602, 7.12], [4.699, 7.497, 8.503], [0.084, 9.838, 0.206], [9.462, 4.887, 5.363], [2.311, 9.678, 1.181], [2.605, 0.694, 9.539], [7.874, 4.082, 1.089], [0.155, 2.822, 4.542], [8.065, 6.015, 7.271], [3.25, 5.504, 9.591], [8.494, 8.665, 2.488], [3.545, 9.117, 6.212], [6.966, 6.471, 10.255], [4.18, 3.769, 5.538], [2.361, 8.077, 9.584], [9.211, 1.788, 2.1], [6.016, 4.937, 4.116], [5.286, 4.659, 0.734]], "Si": [[8.355, 7.312, 3.447], [5.542, 6.51, 4.211], [1.798, 9.392, 2.667], [6.901, 0.753, 4.695], [0.198, 10.236, 7.148], [6.786, 4.881, 0.168], [9.291, 3.235, 1.229], [5.755, 3.687, 5.12], [7.57, 10.146, 7.522], [3.714, 1.848, 9.653], [2.584, 10.116, 5.425], [1.745, 9.659, 9.907], [9.159, 6.364, 6.102], [7.573, 4.502, 7.574], [3.655, 4.608, 0.593], [3.149, 6.909, 8.847]], "Ti": [[3.025, 2.912, 6.611], [9.351, 10.209, 1.507]]}}, "run_times": ["a learned potential's quench at 7 K/ps in LAMMPS, 4 melts to a run, 4 runs (397 to 402 atoms): 3,789 to 4,974 s each on 4 vCPUs (AMD EPYC).", "a learned potential's quench of 6 small cells in LAMMPS (79 atoms): 190 s on 4 vCPUs (AMD EPYC).", "r²SCAN relaxation, 6 runs (76 to 79 atoms): 24 to 47 s each on 16 vCPUs (AMD EPYC, Intel Xeon).", "r²SCAN single point, 6 runs (76 to 79 atoms): 6 to 28 s each on 16 vCPUs (AMD EPYC, Intel Xeon).", "HSE06 single point, 6 runs (76 to 79 atoms): 12 to 26 s each on 16 vCPUs (AMD EPYC, Intel Xeon)."]}